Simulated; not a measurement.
{"subject": "Segregation of Pt to the Σ3 (112)[1-10] symmetric tilt boundary of Rh (fcc)", "series": ["Guests at the Σ3 (112)[1-10] symmetric tilt boundary of Rh (fcc), in which the guest changes", "Pt at the grain boundaries of Rh (fcc), in which the boundary changes", "Pt at the Σ3 (112)[1-10] symmetric tilt boundary of fcc metals, in which the host changes"], "method": "Plane-wave PAW r²SCAN, at a cutoff of 570 eV, with no spin–orbit coupling, zero-point energy or entropy. The periodic cell has 128 sites and one guest for every 0.71 nm² of the boundary, 8.5 Å from its images. Its size is fixed, and its second boundary, whose atoms are held, is 12.6 Å away. The learned potential PET-MAD proposed forms at the boundary from 20 starts. r²SCAN relaxed 5 of those forms, mostly the likeliest to be lowest. The perfect crystal, in a cell of 108 sites, was searched likewise. The starts had the guest both on sites and in holes, and an atom that it replaces goes to the perfect crystal. A guest beside a vacancy wasn't tried, and a large one may lie lower there. Relaxations ran to 0.015 eV/Å, looser than the program's default, on 5 k-points with a Gaussian smearing of 0.25 eV. Each energy is a single point on 33 k-points, at a smearing of 0.15 eV, with a search for lower electronic states, extrapolated to no smearing. In those the program solves a few k-points and interpolates to the rest, which isn't its default, and the search's trials take a coarser mesh. The other cells' meshes are about as dense. The other methods are such single points on r²SCAN's lowest structures, scaled to their own volume of Rh: PBEsol (360 eV, lengths × 0.9943) and RPBE (360 eV, lengths × 1.0142). Neighbours are an element's atoms up to 1.25 times as far as its nearest. A segregation energy is a form's energy less that of the guest's lowest form in the perfect crystal, so a negative one means that the boundary binds it. Whether the guest would dissolve or precipitate isn't tested.", "known_errors": "In our tests on 14 cases in metals, twice the area moved the lowest segregation energy by 0.04 eV on average (6% of the mean size, and at most 0.20 eV), and the change in the work of separation by 0.05 eV on average (5% of the mean size, and at most 0.39 eV). Harder searches on other potentials found a form over 0.05 eV lower, in the bulk or at the boundary, in none of 40 random cases, and on the faces in 1 of 40.", "lab_check": "This sort missed its lab check, of segregation energies in metals. Differences between guests' enthalpies in one metal were off by 0.43 eV, or 139% of their measured size. The median of three of our higher-energy boundaries stood for a polycrystal. Ours is the lowest site's energy at 0 K, while a measurement is made hot, and averages over many sites.", "clean_boundary": {"method": "r²SCAN", "crystal": "fcc", "sigma": 3, "disorientation_deg": 60.0, "energy_J_m2": 0.969, "excess_volume_A": 0.21, "work_of_separation_J_m2": 4.25, "roomiest_hole_radius_A": 2.03, "roomiest_hole_radius_in_the_bulk_A": 1.9, "repeat_in_coincidence_cells": 1, "found_by": "A search of 2,551 trials on interatomic potentials, ranked by the learned PET-MAD, varied the grains' slide, the boundary's number of atoms and its repeat, at the crystal's composition. r²SCAN relaxed the lowest candidates, and this is the lowest of those that ended soundly, or the simplest that ties with it."}, "in_the_perfect_crystal": [{"form": "in place of Rh", "r²SCAN": {"site_without_the_guest": {"neighbours": "12 Rh at a mean 2.69 Å", "Voronoi_volume_A3": 13.7}, "guest_to_neighbours_A": {"Rh": [2.71, 2.71, 2.71, 2.71, 2.71, 2.71, 2.71, 2.71, 2.71, 2.71, 2.71, 2.71]}, "guest_Voronoi_volume_A3": 14.0, "largest_move_of_the_host_A": 0.02, "guest_Bader_charge_e": -0.32}}], "at_the_boundary": [{"form": "in place of Rh, 2.0 Å from the plane (the roomiest site)", "such_places_per_nm2": 11.31, "r²SCAN": {"site_without_the_guest": {"neighbours": "11 Rh at a mean 2.70 Å", "Voronoi_volume_A3": 14.8}, "guest_to_neighbours_A": {"Rh": [2.67, 2.68, 2.68, 2.7, 2.7, 2.71, 2.71, 2.72, 2.76, 2.76, 2.79]}, "guest_Voronoi_volume_A3": 15.1, "largest_move_of_the_host_A": 0.03, "guest_Bader_charge_e": -0.3, "segregation_energy_eV": -0.11}}, {"form": "in place of Rh, 0.5 Å from the plane", "such_places_per_nm2": 11.31, "r²SCAN": {"site_without_the_guest": {"neighbours": "10 Rh at a mean 2.65 Å", "Voronoi_volume_A3": 14.6}, "guest_to_neighbours_A": {"Rh": [2.6, 2.6, 2.67, 2.67, 2.68, 2.68, 2.69, 2.7, 2.7, 2.72]}, "guest_Voronoi_volume_A3": 14.9, "largest_move_of_the_host_A": 0.03, "guest_Bader_charge_e": -0.31, "segregation_energy_eV": -0.09}}, {"form": "in place of Rh, 1.4 Å from the plane", "such_places_per_nm2": 11.31, "r²SCAN": {"site_without_the_guest": {"neighbours": "11 Rh at a mean 2.65 Å", "Voronoi_volume_A3": 13.8}, "guest_to_neighbours_A": {"Rh": [2.61, 2.61, 2.66, 2.66, 2.67, 2.68, 2.68, 2.68, 2.68, 2.7, 2.7]}, "guest_Voronoi_volume_A3": 14.1, "largest_move_of_the_host_A": 0.03, "guest_Bader_charge_e": -0.33, "segregation_energy_eV": -0.01}}, {"form": "in place of Rh, 3.6 Å from the plane", "such_places_per_nm2": 11.31, "r²SCAN": {"site_without_the_guest": {"neighbours": "12 Rh at a mean 2.69 Å", "Voronoi_volume_A3": 13.7}, "guest_to_neighbours_A": {"Rh": [2.68, 2.68, 2.68, 2.68, 2.69, 2.69, 2.69, 2.71, 2.71, 2.73, 2.73, 2.79]}, "guest_Voronoi_volume_A3": 14.0, "largest_move_of_the_host_A": 0.02, "guest_Bader_charge_e": -0.32, "segregation_energy_eV": 0.0}}, {"form": "in place of Rh, 2.8 Å from the plane (the tightest site)", "such_places_per_nm2": 11.31, "r²SCAN": {"site_without_the_guest": {"neighbours": "12 Rh at a mean 2.68 Å", "Voronoi_volume_A3": 13.6}, "guest_to_neighbours_A": {"Rh": [2.66, 2.67, 2.67, 2.68, 2.7, 2.7, 2.71, 2.71, 2.71, 2.71, 2.73, 2.73]}, "guest_Voronoi_volume_A3": 13.9, "largest_move_of_the_host_A": 0.03, "guest_Bader_charge_e": -0.32, "segregation_energy_eV": 0.02}}], "lowest_form": {"segregation_energy_eV": {"r²SCAN": -0.11, "PBEsol": -0.11, "RPBE": -0.1}, "agreement": "The methods agree on the sign. In r²SCAN, PBEsol and RPBE the boundary binds the guest. They span 0.01 eV, or 9% of the largest."}, "cohesion": {"method": "The cell is parted at the weakest cut that was found for the clean boundary (others may be as weak) by 13 Å of vacuum, with a dipole correction, and relaxed. The change in the work of separation is the guest's energy on the faces less that in its lowest form at the boundary (Rice and Wang's measure), so a positive one strengthens it and a negative one embrittles it. This is ideal brittle parting, with no plasticity, and it matters only as far as the guest gathers there. r²SCAN relaxed 3 of the potential's forms on the faces.", "lab_check": "This sort passed its lab check, of the sign of a guest's effect on cohesion in metals. Most of those measurements are loose, and the size of the change is unchecked.", "with_the_guest_in_its_lowest_form_on_or_just_under_either_face": {"form": "in place of Rh, in the outermost plane of a face", "r²SCAN": {"site_without_the_guest": {"neighbours": "7 Rh at a mean 2.64 Å"}, "guest_to_neighbours_A": {"Rh": [2.65, 2.65, 2.67, 2.67, 2.67, 2.69, 2.69]}, "largest_move_of_the_host_A": 0.02, "guest_Bader_charge_e": -0.36, "change_in_work_function_eV": 0.11, "segregation_energy_eV": -0.38}, "change_in_work_of_separation_eV_per_guest": {"r²SCAN": -0.27, "PBEsol": -0.27, "RPBE": -0.27}, "at_this_coverage": {"r²SCAN": {"J_m2": -0.06, "percent_of_the_clean_work": -1.4}}, "agreement": "The methods agree on the sign. In r²SCAN, PBEsol and RPBE it lowers the work of separation of the boundary. They span 0.00 eV, or 0% of the largest."}, "with_the_guest_left_where_that_cut_finds_it": {"form": "in place of Rh, 1.3 Å beneath the outermost plane of a face, though open to the vacuum", "r²SCAN": {"site_without_the_guest": {"neighbours": "10 Rh at a mean 2.69 Å"}, "guest_to_neighbours_A": {"Rh": [2.64, 2.65, 2.65, 2.7, 2.7, 2.75, 2.75, 2.77, 2.8, 2.8]}, "largest_move_of_the_host_A": 0.04, "guest_Bader_charge_e": -0.34, "change_in_work_function_eV": 0.01, "segregation_energy_eV": -0.28}, "change_in_work_of_separation_eV_per_guest": {"r²SCAN": -0.17, "PBEsol": -0.17, "RPBE": -0.16}, "at_this_coverage": {"r²SCAN": {"J_m2": -0.04, "percent_of_the_clean_work": -0.9}}, "agreement": "The methods agree on the sign. In r²SCAN, PBEsol and RPBE it lowers the work of this parting, which isn't the easiest. They span 0.01 eV, or 6% of the largest."}}, "structure": {"about": "The lowest form at the boundary, relaxed in r²SCAN, in Å, from the guest outwards. The boundary is normal to z.", "cell": [[5.375, 6.583, 0.0], [-5.375, 6.583, 0.0], [0.0, 0.0, 25.238]], "atoms": "Pt 0.00 0.00 0.00; Rh 0.00 2.25 1.43; Rh 1.35 -2.24 0.61; Rh -1.35 -2.24 0.61; Rh 2.70 0.00 -0.02; Rh -2.70 0.00 -0.02; Rh -1.35 2.18 -0.87; Rh 1.35 2.18 -0.87; Rh 0.00 -1.07 2.50; Rh -1.35 -0.02 -2.41; Rh 1.35 -0.02 -2.41; Rh 0.00 -2.21 -1.70; Rh 1.34 1.07 3.30; Rh -1.34 1.07 3.30; Rh 2.69 2.24 1.42; Rh -2.69 2.24 1.42; Rh 2.69 -1.06 2.49; Rh -2.69 -1.06 2.49; Rh 2.69 -2.21 -1.69; Rh -2.69 -2.21 -1.69; Rh 0.00 2.17 -3.20; Rh 0.00 -4.35 1.42; Rh 1.34 4.36 0.61; Rh -1.34 4.36 0.61; Rh -4.03 -0.02 -2.39; Rh 4.03 -0.02 -2.39; Rh 0.00 4.38 -1.70; Rh 1.34 -4.42 -0.87; Rh -1.34 -4.42 -0.87; Rh -2.69 2.17 -3.20; Rh 2.69 2.17 -3.20; Rh 0.00 -0.02 -4.72; Rh -1.34 -2.22 -4.01; Rh 1.35 -2.22 -4.01; Rh 1.34 -1.13 4.77; Rh -1.35 -1.13 4.77; Rh 0.00 3.29 3.93; Rh 0.00 -3.30 3.93; Rh 4.03 1.07 3.30; Rh -4.03 1.06 3.30; Rh 2.69 -0.02 -4.72; Rh -2.69 -0.02 -4.72; Rh 0.00 -4.41 -3.20; Rh 0.00 1.08 5.60; Rh 2.69 3.29 3.93; Rh -2.69 3.29 3.93; Rh 0.00 5.52 2.49; Rh -1.34 4.36 -4.00; Rh 1.34 4.36 -4.00; Rh -1.34 2.17 -5.52; Rh 1.34 2.17 -5.52; Rh 2.69 1.08 5.60; Rh -2.69 1.08 5.60; Rh 4.03 -1.12 4.77; Rh -4.03 -1.12 4.77; Rh 0.00 -6.58 -0.02; Rh 0.00 -2.22 -6.34; Rh -1.34 -0.04 -7.03; Rh 1.35 -0.04 -7.03; Rh 0.00 -1.12 7.10; Rh -1.34 -4.41 -5.52; Rh 1.34 -4.41 -5.52; Rh -1.34 3.27 6.29; Rh 1.34 3.27 6.29; Rh -2.69 -2.22 -6.34; Rh 2.69 -2.22 -6.34; Rh 1.34 -3.31 6.29; Rh -1.34 -3.31 6.29; Rh 2.69 -1.12 7.10; Rh -2.69 -1.12 7.10; Rh 0.00 4.36 -6.34; Rh 0.00 -5.50 5.60; Rh 0.00 6.57 -4.72; Rh -1.34 1.07 7.91; Rh 1.34 1.07 7.91; Rh -4.03 -0.04 -7.02; Rh 4.03 -0.04 -7.02; Rh 0.00 2.17 -7.85; Rh -2.69 2.17 -7.85; Rh 2.69 2.17 -7.85; Rh -4.03 1.07 7.90; Rh 4.03 1.07 7.90; Rh 0.00 5.46 7.10; Rh 0.00 -4.41 -7.85; Rh -1.34 -2.24 -8.70; Rh 1.35 -2.24 -8.70; Rh 0.00 3.27 8.62; Rh 0.00 -3.31 8.62; Rh 0.00 -0.02 -9.32; Rh -1.34 -1.12 9.42; Rh 1.34 -1.12 9.42; Rh 2.69 3.27 8.62; Rh -2.69 3.27 8.62; Rh -2.69 -0.02 -9.32; Rh 2.69 -0.02 -9.32; Rh -1.34 4.34 -8.70; Rh 1.35 4.34 -8.70; Rh 0.00 1.07 10.23; Rh -4.03 -1.12 9.42; Rh 4.03 -1.12 9.42; Rh -1.34 2.11 -10.14; Rh 1.35 2.11 -10.14; Rh -2.69 1.07 10.23; Rh 2.69 1.07 10.23; Rh -1.34 -4.48 -10.14; Rh 1.35 -4.48 -10.14; Rh -1.34 -1.19 -11.20; Rh 1.35 -1.19 -11.20; Rh 0.00 6.56 -9.32; Rh -1.34 3.25 10.93; Rh 1.34 3.25 10.93; Rh -1.34 -3.33 10.93; Rh 1.34 -3.33 10.93; Rh 0.00 -5.52 10.23; Rh 0.00 -1.12 11.75; Rh -4.03 -1.19 -11.20; Rh 4.03 -1.19 -11.20; Rh -2.69 -1.12 11.75; Rh 2.69 -1.12 11.75; Rh 0.00 3.27 -12.02; Rh 0.00 -3.31 -12.02; Rh -1.34 1.05 12.60; Rh 1.35 1.05 12.60; Rh -2.69 3.27 -12.02; Rh 2.69 3.27 -12.02; Rh 0.00 5.46 11.75; Rh -4.03 1.05 12.60; Rh 4.03 1.05 12.60"}, "run_times": ["relaxations with the learned potential PET-MAD, which propose the guest's sites, 3 runs (108 to 128 atoms): 113 to 198 s each on 16 vCPUs (AMD EPYC, Intel Xeon).", "r²SCAN relaxation, 4 runs (108 to 109 atoms): 147 to 778 s each on 8 vCPUs (AMD EPYC, Intel Xeon).", "r²SCAN single point, with a search for lower electronic states, in the DFT code, 3 runs (108 to 128 atoms): 41 to 255 s each on one H100.", "r²SCAN single point, with a search for lower electronic states, in the DFT code, 7 runs (108 to 128 atoms): 638 to 1,651 s each on 16 vCPUs (AMD EPYC, AMD EPYC 9755, Intel Xeon, Intel Xeon 6975P-C).", "PBEsol stresses of the perfect crystal, for its lattice, in the DFT code (1 atoms): 6 s on 16 vCPUs (AMD EPYC).", "PBEsol single point, with a search for lower electronic states, in the DFT code, 2 runs (108 atoms): 177 to 236 s each on 8 vCPUs (AMD EPYC).", "RPBE stresses of the perfect crystal, for its lattice, in the DFT code (1 atoms): 5 s on 16 vCPUs (AMD EPYC).", "RPBE single point, with a search for lower electronic states, in the DFT code, 2 runs (108 atoms): 353 to 491 s each on 8 vCPUs (AMD EPYC, Intel Xeon).", "r²SCAN relaxation, 8 runs (128 atoms): 227 to 655 s each on 16 vCPUs (AMD EPYC, AMD EPYC 9755, Intel Xeon).", "PBEsol single point, with a search for lower electronic states, in the DFT code, 2 runs (128 atoms): 21 to 23 s each on one H100.", "RPBE single point, with a search for lower electronic states, in the DFT code, 2 runs (128 atoms): 26 to 27 s each on one H100.", "r²SCAN relaxation, 4 runs (128 atoms): 17 to 19 s each on one H100.", "r²SCAN single point, with a search for lower electronic states, in the DFT code (128 atoms): 187 s on one H200.", "PBEsol single point, with a search for lower electronic states, in the DFT code, 3 runs (128 atoms): 786 to 989 s each on 16 vCPUs (AMD EPYC).", "RPBE single point, with a search for lower electronic states, in the DFT code, 3 runs (128 atoms): 537 to 961 s each on 16 vCPUs (AMD EPYC, AMD EPYC 9755, Intel Xeon)."]}